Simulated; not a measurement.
{"property": "the segregation of a surface solute to a step, and its effect on the step's energy", "crystal": "fcc Pd", "terrace": "(111)", "step": "the A step (close-packed, with a square microfacet)", "guest": "In", "series": ["Solutes at the A step (close-packed, with a square microfacet) on Pd(111), by the guest", "In as a solute at steps, by the surface and its step"], "method": "Plane-wave PAW DFT in VASP 6.6.1, in r²SCAN+rVV10, PBEsol and RPBE, with the datasets Pd and In_d (made for PBE), a cutoff of 400 eV and 0.3 eV of first-order Methfessel–Paxton smearing, from which the energies are extrapolated to none. In rVV10, b is 11.95. PBEsol relaxed the atoms, keeping their symmetry, until no force passed 0.015 eV/Å, with rough real-space projectors and 8 k-points in the whole zone. Each method's energy is a single point on that structure, stretched to the method's own bulk lattice, on 16 k-points in PBEsol and as dense a mesh in the others. The runs have no spin. There is no spin–orbit, zero-point or thermal term. No reconstruction was tried, though some real faces and edges have one. The slab is a (557) vicinal face of 84 atoms, about 5 layers thick with its lowest 42 atoms held, whose terraces are 13.4 Å wide. It has one guest in each 8.2 Å along the steps. All sites share that cell and k-mesh, and the single points have a dipole correction. RPBE's lattice gives it another mesh, of 15 points, so part of its difference from PBEsol may come from that.", "definitions": "The guest took the place of one Pd atom in the top layer: in the terrace's middle, in the step's edge, or in its foot, which is the lower terrace's first bare row. It was also added against the step, where the next row would begin, and in each sort of hollow in the terrace's middle. Those slabs have one more Pd atom, which is counted at the bulk metal's energy, as if it came from a kink. Deeper sites, kinks and pairs of guests weren't tried, and any of them may lie lower. The binding is the lowest energy in the terrace's middle less the lowest at the step, so a positive one means that the guest gathers at steps. The ratio of occupancies is the Boltzmann factor of that alone, for dilute guests in equilibrium. The change in the step's energy is for moving one guest from the terraces to each 8.2 Å of step. Distances are PBEsol's, with the edge and the terrace's plane taken at the unrelaxed sites, and neighbours' coordinates are along the step, across it towards the lower terrace, and up from the terrace. A change in the work function is from the clean slab's, is converged only to about 0.04 eV, and is left out where a run's density hadn't settled enough for that.", "known_errors": "This method missed our check against 30 observations of whether a guest gathers at steps, which asked it to beat always guessing steps. The sign of r²SCAN+rVV10's binding was right in 27 of the 29 that it was run on, and PBEsol's and RPBE's in 28 of 30, exactly as many as by that guess. Every wrong sign was that of a binding within about 0.06 eV of zero, and r²SCAN+rVV10's for Fe in Pt compared unlike magnetic states. The test is weak: only two of the observed guests stay on terraces, several were seen as rows and not as single atoms, and it doesn't test the binding's size. Those counts are for our usual k-mesh. On a denser one, r²SCAN+rVV10's binding of S on Cu(100) goes from just under zero to 0.02 eV, which makes that sign wrong too. The cell's size is the largest numerical error that we found. In PBEsol tests of guests on Cu, Mo and Ru, terraces about 1.5 times as wide moved the binding by 0.01 to 0.12 eV, which is 5 to 40% of those over 0.1 eV. From five to seven layers, that of Cu in Mo ranged from 0.30 to 0.35 eV. From five to eight, that of In in Cu fell from 0.13 to 0.09 eV, though on a denser k-mesh only from 0.11 to 0.10. Denser meshes moved four guests' bindings by at most 0.02 eV (17%), but that of S on a thinner slab of Cu(100) from 0.03 to 0.06 eV. For 40 guests on Cu and Ag that we chose for their sensitivity to the mesh, one 1.4 times as dense each way as our usual one moved the bindings by a median of 0.03 eV and by at most 0.05 eV, and those over 0.1 eV by 4 to 30%. On Al, a mesh 1.7 times as dense each way as our usual one moved them by up to 0.05 eV, which took that of Ag from 0.25 to 0.20 eV (20%). Relaxing in each method moved those of In and O on Cu, which have no spin, by under 0.01 eV (5%). In r²SCAN+rVV10 it lowered that of Mo in Cu, whose moment differs between methods, by 0.03 eV (19%). Randomly moved starts found no lower site in four cases.", "binding_to_the_step_eV": {"r²SCAN+rVV10": -0.01, "PBEsol": 0.03, "RPBE": -0.04}, "agreement": "Its sign is too close to tell in at least one method, which is within 0.05 eV of zero.", "energies_relative_to_that_in_the_terrace_eV": {"in the edge": {"r²SCAN+rVV10": 0.01, "PBEsol": -0.03, "RPBE": 0.04}, "in the foot": {"r²SCAN+rVV10": 0.13, "PBEsol": 0.11, "RPBE": 0.07}, "added against the step": {"r²SCAN+rVV10": 0.29, "PBEsol": 0.26, "RPBE": 0.28}, "added on the terrace": {"r²SCAN+rVV10": 1.08, "PBEsol": 1.07, "RPBE": 0.88}}, "lowest_at_the_step": {"r²SCAN+rVV10": "in the edge", "PBEsol": "in the edge", "RPBE": "in the edge, or in the foot, within 0.05 eV"}, "check_of_the_k_mesh": "On the relaxations' mesh, which is about 1.5 times as coarse each way, PBEsol's binding changes by +14 meV (43%), and its energies relative to the terrace by up to 22 meV. The values' own mesh usually errs by much less.", "log10_of_the_ratio_of_the_best_step_site's_occupancy_to_the_best_terrace_site's": {"25 °C": {"r²SCAN+rVV10": -0.1, "PBEsol": 0.5, "RPBE": -0.7}, "200 °C": {"r²SCAN+rVV10": -0.1, "PBEsol": 0.3, "RPBE": -0.4}, "400 °C": {"r²SCAN+rVV10": 0.0, "PBEsol": 0.2, "RPBE": -0.3}}, "change_in_the_step's_energy_at_this_coverage_meV_per_ang": {"r²SCAN+rVV10": 1, "PBEsol": -4, "RPBE": 5}, "sites": [{"site": 1, "place": "in the terrace", "nearest_atoms": "6 Pd of the terrace at 2.74 to 2.75 Å and 3 Pd beneath the surface at 2.87 to 2.88 Å", "above_the_terrace's_plane_ang": 0.18, "energy_relative_to_that_in_the_terrace_eV": {"r²SCAN+rVV10": 0.0, "PBEsol": 0.0, "RPBE": 0.0}, "neighbours_from_the_guest_ang": ["Pd -1.38 -2.37 -0.15", "Pd 1.38 -2.37 -0.15", "Pd -1.38 2.38 -0.17", "Pd 1.38 2.38 -0.17", "Pd 2.75 0.01 -0.17", "Pd -2.75 0.01 -0.17", "Pd -1.37 -0.78 -2.40", "Pd 1.37 -0.78 -2.40", "Pd 0.00 1.58 -2.41"]}, {"site": 2, "place": "in the edge", "nearest_atoms": "1 Pd of the foot at 2.74 Å, 2 Pd of the edge at 2.75 Å, 2 Pd beneath the surface at 2.77 Å and 2 Pd of the terrace at 2.78 Å", "beyond_the_edge_ang": -0.04, "above_the_edge_ang": 0.02, "energy_relative_to_that_in_the_terrace_eV": {"r²SCAN+rVV10": 0.01, "PBEsol": -0.03, "RPBE": 0.04}, "change_in_the_work_function_eV": {"PBEsol": -0.13}, "neighbours_from_the_guest_ang": ["Pd 0.00 1.66 -2.18", "Pd 2.74 -0.08 -0.10", "Pd -2.74 -0.08 -0.10", "Pd 1.37 -0.74 -2.29", "Pd -1.37 -0.74 -2.29", "Pd 1.37 -2.42 -0.05", "Pd -1.37 -2.42 -0.05"]}, {"site": 3, "place": "in the foot", "nearest_atoms": "1 Pd of the edge at 2.69 Å, 2 Pd of the terrace at 2.73 Å, 2 Pd of the foot at 2.75 Å and 5 Pd beneath the surface at 2.82 to 2.94 Å", "beyond_the_edge_ang": 1.65, "above_the_edge_ang": -1.98, "energy_relative_to_that_in_the_terrace_eV": {"r²SCAN+rVV10": 0.13, "PBEsol": 0.11, "RPBE": 0.07}, "neighbours_from_the_guest_ang": ["Pd 0.00 -1.83 1.97", "Pd 1.39 2.34 -0.24", "Pd -1.39 2.34 -0.24", "Pd 2.75 -0.03 -0.18", "Pd -2.75 -0.03 -0.18", "Pd 1.37 -2.45 -0.29", "Pd -1.37 -2.45 -0.29", "Pd 0.00 1.51 -2.46", "Pd 1.36 -0.83 -2.47", "Pd -1.36 -0.83 -2.47"]}, {"site": 4, "place": "added against the step", "nearest_atoms": "2 Pd of the foot at 2.68 Å, 1 Pd of the terrace at 2.70 Å and 2 Pd of the edge at 2.72 Å", "beyond_the_edge_ang": 2.26, "above_the_edge_ang": -0.03, "energy_relative_to_that_in_the_terrace_eV": {"r²SCAN+rVV10": 0.29, "PBEsol": 0.26, "RPBE": 0.28}, "neighbours_from_the_guest_ang": ["Pd 1.42 -0.65 -2.18", "Pd -1.42 -0.65 -2.18", "Pd 0.00 1.71 -2.09", "Pd 1.39 -2.34 -0.03", "Pd -1.39 -2.34 -0.03"]}, {"site": 5, "place": "added on the terrace, in an hcp hollow", "nearest_atoms": "3 Pd of the terrace at 2.65 to 2.66 Å", "above_the_terrace's_plane_ang": 2.14, "energy_relative_to_that_in_the_terrace_eV": {"r²SCAN+rVV10": 1.08, "PBEsol": 1.07, "RPBE": 0.88}, "neighbours_from_the_guest_ang": ["Pd 0.00 -1.62 -2.10", "Pd 1.40 0.79 -2.11", "Pd -1.40 0.79 -2.11"]}, {"site": 6, "place": "added on the terrace, in an fcc hollow", "nearest_atoms": "3 Pd of the terrace at 2.66 Å", "above_the_terrace's_plane_ang": 2.15, "energy_above_this_place's_lowest_in_the_relaxations_eV": {"PBEsol": 0.03}}], "clean_slab_in_PBEsol": {"work_function_eV": 5.24, "atom_of_the_terrace": {"neighbours_within_3.3_ang": 9, "filled_d_states'_centre_relative_to_the_Fermi_level_eV": -2.12}, "atom_of_the_foot": {"neighbours_within_3.3_ang": 10, "filled_d_states'_centre_relative_to_the_Fermi_level_eV": -2.21}, "atom_of_the_edge": {"neighbours_within_3.3_ang": 7, "filled_d_states'_centre_relative_to_the_Fermi_level_eV": -1.95}}, "bulk_lattices_ang": {"r²SCAN+rVV10": {"a": 3.898}, "PBEsol": {"a": 3.874}, "RPBE": {"a": 3.978}}, "doubts": ["This metal is nearly magnetic, and spin wasn't tried, so r²SCAN+rVV10's values may not be of its lowest state."], "run_times": ["r²SCAN+rVV10 fit of a bulk lattice, in VASP (1 atoms): 90 s on 16 vCPUs (AMD EPYC).", "PBEsol fit of a bulk lattice, in VASP (1 atoms): 31 s on 16 vCPUs (Intel Xeon).", "RPBE fit of a bulk lattice, in VASP (1 atoms): 49 s on 16 vCPUs (AMD EPYC).", "PBEsol relaxation of a slab, in VASP (28 atoms): 623 s on 16 vCPUs (Intel Xeon).", "PBEsol relaxation of a slab, in VASP, 6 runs (84 to 85 atoms): 884 to 1,340 s each on 32 vCPUs (AMD EPYC, Intel Xeon).", "PBEsol single point of a slab, in VASP, 7 runs (84 to 85 atoms): 1,010 to 1,975 s each on 32 vCPUs (AMD EPYC, Intel Xeon).", "r²SCAN+rVV10 single point of a slab, in VASP, 5 runs (84 to 85 atoms): 1,654 to 2,022 s each on 32 vCPUs (AMD EPYC, Intel Xeon).", "RPBE single point of a slab, in VASP, 5 runs (84 to 85 atoms): 995 to 2,635 s each on 32 vCPUs (AMD EPYC, Intel Xeon)."]}